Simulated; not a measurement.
{"formula": "RaYAgSe3", "space_group": "Cmcm", "property": "electric field gradients and quadrupole couplings", "method": {"name": "r²SCAN+rVV10", "program": "dft", "known_error": "In our tests on 74 crystals, 83 quadrupole couplings of various elements lay typically 10% from the measured ones, and within 25% four times in five, though small ones can be far off."}, "notes": ["The gradients are for atoms at rest. Vzz is the tensor's principal value of largest size. A site's number counts its element's sites in the structure's order.", "We haven't compared a gradient at Ra with measurement, so the known error doesn't cover it.", "The values leave out spin–orbit coupling.", "The remaining notes are on the crystal's structure and ground state.", "Nearly all the compounds of Ra from which the hull is built are copies of like elements' compounds, so a missing competing phase is likelier than usual.", "r²SCAN+rVV10 puts Cu's and Ag's filled d levels too high, so such a compound's gap is typically 0.6 to 1.1 eV too narrow, and can close."], "structure": {"cell": {"a": 4.289, "b": 14.378, "c": 10.739}, "sites": [["Ag", "4c", 0, 0.4664, 0.25], ["Ra", "4c", 0, 0.749, 0.25], ["Y", "4a", 0, 0, 0], ["Se", "4c", 0, 0.0736, 0.25], ["Se", "8f", 0, 0.3659, 0.0471]], "relaxed_in": "r²SCAN+rVV10", "starting_structure": "a guess, made by putting other elements into another crystal's structure, with its cell estimated from like compounds, by learned potentials and a fit to DFT's volumes"}, "values": {"sites": {"Ag": {"Vzz_1e21_V_per_m2": -2.23, "asymmetry": 0.61, "Vzz_axis": "along c"}, "Ra": {"Vzz_1e21_V_per_m2": 4.3, "asymmetry": 0.01}, "Y": {"Vzz_1e21_V_per_m2": 2.41, "asymmetry": 0.16}, "Se1": {"Vzz_1e21_V_per_m2": -7.66, "asymmetry": 0.3}, "Se2": {"Vzz_1e21_V_per_m2": 9.77, "asymmetry": 0.29}}}, "ground_state": {"method": "r²SCAN+rVV10", "program": "dft", "energy_above_hull_meV_per_atom": 0, "magnetic_order": "none"}, "notes_on_the_results": {"notes": ["By Löwdin's projections, Ag's d orbitals hold 9.84 electrons, and dxy + dx²−y² − (dxz + dyz)/2 − dz² is +0.01, with z along the axis of Vzz. These counts move charge from anions to cations, so they compare only between sites with like neighbours, and to about 0.03 electron. A positive imbalance makes Vzz more positive, but uneven p orbitals, which aren't counted, often outweigh it."]}, "run_times": {"this_property": ["r²SCAN+rVV10 single point with electric field gradients (12 atoms, 108 k-points): 34 s on 4 vCPUs (Intel Xeon).", "r²SCAN+rVV10 single point (12 atoms, 108 k-points): 57 s on 4 vCPUs (Intel Xeon).", "Together these used 6.1 vCPU-minutes."]}}